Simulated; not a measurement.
{"series": "Reactions of Co(EtCp)2 in the gas: exchange at Co–EtCp", "what_changes": "the other molecule", "about": "These values are gathered from the members' own records, and the series may have further members that aren't given here. A pair of members is compared in the methods that have both. The methods disagree on it if two put it in opposite orders, each by more than any stated margin, and it's otherwise too close to tell if one is within that margin. Signs are counted likewise. A percentage is null where the mean size is within the margin. Agreement between methods doesn't show that they're right.", "quantities": [{"quantity": "the reaction's enthalpy at 298 K, in kJ/mol", "methods_and_checks": ["Single points in def2-TZVPD in PySCF, on ωB97X-D3(BJ) structures (or in a few cases ωB97X-V's) that the learned potential OrbMol-v2 proposed, with harmonic thermal terms. Each is one reaction of free molecules in the gas, which was listed by rule, and the pair may react faster in another way. Against measurements on small molecules, ωB97M-V missed three of our five marks. Its reaction enthalpies are off by 7 kJ/mol on average (8%) in 27 cases with no transition metal, which passed, and by 20 (24%) in 14 with one, which missed. Its 16 rates of abstraction are off threefold on average, which passed. Its 12 other rates are off twentyfold, and their changes between like cases by 106%, which missed. The worst are its only two of transition metals: Ti(NMe2)4 with NH3 is ten million times too slow, for no known reason, and Fe(CO)4 with H2, which changes spin, 20,000 times too fast. Its 20 activation energies are off by 7 kJ/mol (42%), which missed. In that order CCSD(T), which lacks that Ti case, is off by 6%, 16%, elevenfold, eightfold and 21%. Four more cases have no calculated rate. Nearly all the rates are of silanes and germanes, and none is of Mo, W, Ru, Rh or Ir, nor of an exchange between centres, a silylation, an addition to an oxo or a transfer of O."], "members": [{"member": "Co(EtCp)2 + Al(CH3)3 → Co(EtCp)(CH3) + Al(EtCp)(CH3)2 (EtCp is ethylcyclopentadienyl, C7H9) (Co(EtCp)(CH3) as a quartet)", "note": "Its own record has doubts.", "ωB97M-V": 102.2, "PW6B95-D3(BJ)": 105.7, "PBE0-D3(BJ)": 96.2, "r²SCAN-D4": 146.6}, {"member": "Co(EtCp)2 + AlCl3 → Co(EtCp)Cl + Al(EtCp)Cl2 (EtCp is ethylcyclopentadienyl, C7H9) (Co(EtCp)Cl as a quartet)", "note": "Its own record has doubts.", "ωB97M-V": 45.5, "PW6B95-D3(BJ)": 47.1, "PBE0-D3(BJ)": 38.2, "r²SCAN-D4": 93.3}, {"member": "Co(EtCp)2 + AlH3 → CoH(EtCp) + AlH2(EtCp) (EtCp is ethylcyclopentadienyl, C7H9) (CoH(EtCp) as a quartet)", "note": "Its own record has doubts.", "ωB97M-V": 73.7, "PW6B95-D3(BJ)": 77.1, "PBE0-D3(BJ)": 65.3, "r²SCAN-D4": 116.2}, {"member": "Co(EtCp)2 + CH3OH → Co(CH3O)(EtCp) + EtCpH (EtCp is ethylcyclopentadienyl, C7H9) (Co(CH3O)(EtCp) as a quartet)", "note": "Its own record has doubts.", "ωB97M-V": 93.3, "PW6B95-D3(BJ)": 104.9, "PBE0-D3(BJ)": 92.1, "r²SCAN-D4": 130.4}, {"member": "Co(EtCp)2 + HCOOH → Co(EtCp)(HCOO) + EtCpH (EtCp is ethylcyclopentadienyl, C7H9) (Co(EtCp)(HCOO) as a quartet)", "note": "Its own record has doubts.", "ωB97M-V": 15.2, "PW6B95-D3(BJ)": 28.8, "PBE0-D3(BJ)": 19.5, "r²SCAN-D4": 65.5}, {"member": "Co(EtCp)2 + HCl → Co(EtCp)Cl + EtCpH (EtCp is ethylcyclopentadienyl, C7H9) (Co(EtCp)Cl as a quartet)", "note": "Its own record has doubts.", "ωB97M-V": -0.5, "PW6B95-D3(BJ)": 11.5, "PBE0-D3(BJ)": -2.7, "r²SCAN-D4": 45.3}, {"member": "Co(EtCp)2 + HI → Co(EtCp)I + EtCpH (EtCp is ethylcyclopentadienyl, C7H9) (Co(EtCp)I as a quartet)", "note": "Its own record has doubts.", "ωB97M-V": -20.1, "PW6B95-D3(BJ)": -10.2, "PBE0-D3(BJ)": -26.1, "r²SCAN-D4": 25.6}, {"member": "Co(EtCp)2 + N2H4 → Co(NH2NH)(EtCp) + EtCpH (EtCp is ethylcyclopentadienyl, C7H9)", "ωB97M-V": 103.0, "PW6B95-D3(BJ)": 107.8, "PBE0-D3(BJ)": 100.5, "r²SCAN-D4": 101.3}, {"member": "Co(EtCp)2 + SiH4 → Co(EtCp)(SiH3) + EtCpH (EtCp is ethylcyclopentadienyl, C7H9) (Co(EtCp)(SiH3) as a quartet)", "note": "Its own record has doubts.", "ωB97M-V": 141.0, "PW6B95-D3(BJ)": 150.0, "PBE0-D3(BJ)": 127.0, "r²SCAN-D4": 180.8}], "agreement": {"margin": 4.0, "all methods": {"on_each_member's_sign": {"agree": 7, "disagree": 1, "too_close_to_tell": 1}, "on_each_pair's_order": {"agree": 32, "disagree": 3, "too_close_to_tell": 1}}, "PW6B95-D3(BJ) against ωB97M-V": {"on_each_member's_sign": {"agree": 8, "disagree": 0, "too_close_to_tell": 1}, "on_each_pair's_order": {"agree": 33, "disagree": 0, "too_close_to_tell": 3}, "mean_difference": 7.71, "mean_absolute_difference_as_percent_of_the_mean_size": 11.7, "mean_absolute_difference_in_changes_between_members_as_percent_of_their_mean_size": 8.1}, "PBE0-D3(BJ) against ωB97M-V": {"on_each_member's_sign": {"agree": 8, "disagree": 0, "too_close_to_tell": 1}, "on_each_pair's_order": {"agree": 35, "disagree": 0, "too_close_to_tell": 1}, "mean_difference": -4.81, "mean_absolute_difference_as_percent_of_the_mean_size": 8.7, "mean_absolute_difference_in_changes_between_members_as_percent_of_their_mean_size": 9.2}, "r²SCAN-D4 against ωB97M-V": {"on_each_member's_sign": {"agree": 7, "disagree": 1, "too_close_to_tell": 1}, "on_each_pair's_order": {"agree": 33, "disagree": 2, "too_close_to_tell": 1}, "mean_difference": 39.1, "mean_absolute_difference_as_percent_of_the_mean_size": 59.7, "mean_absolute_difference_in_changes_between_members_as_percent_of_their_mean_size": 21.7}}}, {"quantity": "the enthalpy of the fastest path's highest saddle over the free reactants at 298 K, in kJ/mol", "methods_and_checks": ["Single points in def2-TZVPD in PySCF, on ωB97X-D3(BJ) structures (or in a few cases ωB97X-V's) that the learned potential OrbMol-v2 proposed, with harmonic thermal terms. Each is one reaction of free molecules in the gas, which was listed by rule, and the pair may react faster in another way. Against measurements on small molecules, ωB97M-V missed three of our five marks. Its reaction enthalpies are off by 7 kJ/mol on average (8%) in 27 cases with no transition metal, which passed, and by 20 (24%) in 14 with one, which missed. Its 16 rates of abstraction are off threefold on average, which passed. Its 12 other rates are off twentyfold, and their changes between like cases by 106%, which missed. The worst are its only two of transition metals: Ti(NMe2)4 with NH3 is ten million times too slow, for no known reason, and Fe(CO)4 with H2, which changes spin, 20,000 times too fast. Its 20 activation energies are off by 7 kJ/mol (42%), which missed. In that order CCSD(T), which lacks that Ti case, is off by 6%, 16%, elevenfold, eightfold and 21%. Four more cases have no calculated rate. Nearly all the rates are of silanes and germanes, and none is of Mo, W, Ru, Rh or Ir, nor of an exchange between centres, a silylation, an addition to an oxo or a transfer of O."], "members": [{"member": "Co(EtCp)2 + AlH3 → CoH(EtCp) + AlH2(EtCp) (EtCp is ethylcyclopentadienyl, C7H9) (CoH(EtCp) as a quartet)", "note": "Its own record has doubts.", "ωB97M-V": -11.7, "PW6B95-D3(BJ)": -12.7, "PBE0-D3(BJ)": -17.0, "r²SCAN-D4": 21.5}, {"member": "Co(EtCp)2 + CH3OH → Co(CH3O)(EtCp) + EtCpH (EtCp is ethylcyclopentadienyl, C7H9) (Co(CH3O)(EtCp) as a quartet)", "note": "Its own record has doubts.", "ωB97M-V": 64.2, "PW6B95-D3(BJ)": 76.7, "PBE0-D3(BJ)": 53.7, "r²SCAN-D4": 86.0}, {"member": "Co(EtCp)2 + HCOOH → Co(EtCp)(HCOO) + EtCpH (EtCp is ethylcyclopentadienyl, C7H9) (Co(EtCp)(HCOO) as a quartet)", "note": "Its own record has doubts.", "ωB97M-V": 49.1, "PW6B95-D3(BJ)": 59.1, "PBE0-D3(BJ)": 33.0, "r²SCAN-D4": 66.4}, {"member": "Co(EtCp)2 + HCl → Co(EtCp)Cl + EtCpH (EtCp is ethylcyclopentadienyl, C7H9) (Co(EtCp)Cl as a quartet)", "note": "Its own record has doubts.", "ωB97M-V": 51.7, "PW6B95-D3(BJ)": 55.2, "PBE0-D3(BJ)": 38.1, "r²SCAN-D4": 80.2}, {"member": "Co(EtCp)2 + HI → Co(EtCp)I + EtCpH (EtCp is ethylcyclopentadienyl, C7H9) (Co(EtCp)I as a quartet)", "note": "Its own record has doubts.", "ωB97M-V": 63.4, "PW6B95-D3(BJ)": 62.6, "PBE0-D3(BJ)": 42.0, "r²SCAN-D4": 86.3}, {"member": "Co(EtCp)2 + N2H4 → Co(NH2NH)(EtCp) + EtCpH (EtCp is ethylcyclopentadienyl, C7H9)", "ωB97M-V": 121.3, "PW6B95-D3(BJ)": 126.7, "PBE0-D3(BJ)": 106.8, "r²SCAN-D4": 92.2}, {"member": "Co(EtCp)2 + SiH4 → Co(EtCp)(SiH3) + EtCpH (EtCp is ethylcyclopentadienyl, C7H9) (Co(EtCp)(SiH3) as a quartet)", "note": "Its own record has doubts.", "ωB97M-V": 137.5, "PW6B95-D3(BJ)": 131.7, "PBE0-D3(BJ)": 109.9, "r²SCAN-D4": 97.3}], "agreement": {"margin": 4.0, "all methods": {"on_each_member's_sign": {"agree": 6, "disagree": 1}, "on_each_pair's_order": {"agree": 16, "disagree": 0, "too_close_to_tell": 5}}, "PW6B95-D3(BJ) against ωB97M-V": {"on_each_member's_sign": {"agree": 7, "disagree": 0}, "on_each_pair's_order": {"agree": 18, "disagree": 0, "too_close_to_tell": 3}, "mean_difference": 3.4, "mean_absolute_difference_as_percent_of_the_mean_size": 7.8, "mean_absolute_difference_in_changes_between_members_as_percent_of_their_mean_size": 13.7}, "PBE0-D3(BJ) against ωB97M-V": {"on_each_member's_sign": {"agree": 7, "disagree": 0}, "on_each_pair's_order": {"agree": 17, "disagree": 0, "too_close_to_tell": 4}, "mean_difference": -15.6, "mean_absolute_difference_as_percent_of_the_mean_size": 21.8, "mean_absolute_difference_in_changes_between_members_as_percent_of_their_mean_size": 15.1}, "r²SCAN-D4 against ωB97M-V": {"on_each_member's_sign": {"agree": 6, "disagree": 1}, "on_each_pair's_order": {"agree": 19, "disagree": 0, "too_close_to_tell": 2}, "mean_difference": 7.77, "mean_absolute_difference_as_percent_of_the_mean_size": 38.7, "mean_absolute_difference_in_changes_between_members_as_percent_of_their_mean_size": 56.4}}}]}